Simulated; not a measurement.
{"formula": "Ti3N2", "space_group": "R-3m", "property": "orbital make-up of the electronic states", "method": {"name": "r²SCAN, with Löwdin's projections of the states", "program": "our DFT code", "known_error": "In our tests on 61 crystals, our DFT code and VASP agreed within 0.05 eV on a centre and 1 point on a share nine times in ten, but another choice of orbitals often changes a share by 10 to 60% of itself, and typically moves a centre by 0.1 eV, or by 0.3 for an early metal's d and 0.7 for a metal's p."}, "notes": ["Our DFT code projects the states on free atoms' orbitals, made orthogonal by Löwdin's method, and our own script averages over energy, so counts and shares are approximate.", "A shell's centre is the mean energy of the middle 80% of its filled states, over all its element's atoms, and its marks are the means around their 10% and 90% points. Its count includes its share of the bonds, so a formally empty shell has one too.", "What a shell has below the lowest energy that is counted, as in the 2s bands of N, O and F, is left out, so its count can be short.", "Energies are from the Fermi level, and states are counted down to −12 eV. A shell may have gaps between its marks, so its centre is a mean and needn't be a level. Weight in a distant band can pull a mark far out, and the centre too.", "Densities of states are of both spins, and are converged to about 5%, except beside narrow peaks and in dips. Those at the Fermi level are averaged over about 0.1 eV, so beside a steep edge they take in its tail.", "The rest of the states lies in shells that aren't named, such as most elements' outer s, or in no orbital, as between the atoms. Most metals' empty p shells aren't projected on, so their neighbours' counts and shares take in part of that weight."], "values": {"filled_shells": {"Ti 3d": {"electrons_per_atom": 2.6, "centre_eV": -2.63, "lower_mark_eV": -6.1, "upper_mark_eV": -0.4}, "N 2p": {"electrons_per_atom": 4.2, "centre_eV": -5.44, "lower_mark_eV": -6.8, "upper_mark_eV": -4.1}}, "states_at_the_fermi_level_per_eV_per_atom": 0.35, "mean_states_per_eV_per_atom_in_ranges_from_the_fermi_level": {"−1.5 to 0 eV": 0.58, "−0.3 to 0 eV": 0.51, "0 to 0.3 eV": 0.42, "0 to 1.5 eV": 0.54}, "shares_at_the_fermi_level_percent": {"Ti 3d": 87, "N 2p": 8, "the rest": 5}, "states_at_the_fermi_level_per_eV_per_atom_of_its_element": {"Ti 3d": 0.5, "N 2p": 0.07}}, "structure": {"cell": {"a": 2.997, "c": 21.503}, "sites": [["Ti", "3a", 0, 0, 0], ["Ti", "6c", 0, 0, 0.2221], ["N", "6c", 0, 0, 0.391]], "relaxed_in": "r²SCAN", "starting_structure": "a guess, made by putting other elements into another crystal's structure, and relaxing or resizing it with learned potentials"}, "ground_state": {"method": "r²SCAN", "program": "our DFT code", "energy_above_hull_meV_per_atom": 10, "magnetic_order": "none"}, "notes_on_the_results": {"notes": ["Within 1.5 eV of the Fermi level the density of states, per eV and atom and averaged over about 0.1 eV, is highest (0.95) at −1.10 eV. It stays above half of that from −1.38 to −0.93 eV. Within 1.5 eV of the Fermi level it is lowest (0.32) at −0.05 eV."]}, "run_times": {"this_property": ["Our DFT code, r²SCAN single point with density of states (5 atoms, 14×14×14 k-mesh, 25×25×25 k-mesh for the density of states): 13 s on 16 vCPUs (AMD EPYC)."]}}